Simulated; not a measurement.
{"material": "F-43m SiC(110) on P4₂/mnm GeO₂(110)", "family": "junctions of semiconductors and insulators", "design": {"substrate": "GeO2", "film": "SiC", "fit": 1}, "method": "One abrupt interface between two stoichiometric slabs in vacuum, at 0 K, with the film strained to the substrate. Indices are on the axes of each space group's standard setting. Each crystal was relaxed beforehand in r²SCAN+rVV10 in VASP. The learned potential PET-MAD ranked its faces and endings, and with D3 chose the arrangement, and but for magnetic metals and some other magnets set the film's thinning and inner displacements and each slab's far face, which DFT holds as they are. r²SCAN+rVV10 in our DFT code (PAW, 480 eV, dipole correction) relaxed up to 6 Å on each side of the interface, and the same atoms of each slab alone, for up to three pairs of endings. The values are those of the pair with the highest work of separation less the cost of its two cuts, which is the potential's less what the bare slabs gain in DFT. Band edges are those of the unstrained bulk crystals in HSE06, plus any spin–orbit shift from r²SCAN in VASP, lined up by the atoms' potentials in each slab's middle, and followed to the interface along any field there.", "check_against_measurements": {"summary": "The valence offsets were compared with published measurements on 103 pairs, whatever face was measured, and the conduction offsets on 40, many of them derived from measured gaps. They were 0.91 and 0.93 eV off (root mean square). Half of the valence offsets were within 0.38 eV, but 19 missed by over 1 eV, and the worst by 3.9 eV. Sorted afterwards, those with a face that is said to be made neutral by a partly filled plane, or with a warning of a field, did no better than predicting no change, and those with a gap of over 6 eV were about 1.2 eV off. The work and the dipole are unchecked. About a fifth of the library was added after this comparison: most of its magnets, ordered alloys and semimetals, every crystal of over 24 atoms, and those with Pr, Nd or a noble gas.", "properties": {"valence offset": {"bar": "missed, with a mean error in a change of 0.92 eV, against a bar of 0.35 and 1.76 for predicting no change", "least_change_taken_as_resolved": "0.95 eV"}, "conduction offset": {"bar": "missed, with a mean error in a change of 0.70 eV, against a bar of 0.35 and 1.42 for predicting no change", "least_change_taken_as_resolved": "0.95 eV"}}}, "known_limit": "Our DFT code often warns that a k-mesh, which is shifted off Γ, lacks the crystal's symmetry. For 107 bulk crystals with that warning, the HSE06 gaps were within 0.1 eV of VASP's. Its effect on the slabs is untested.", "warnings": ["Nothing tests how far the two crystals would react in time, or whether this interface could be grown. Other faces, endings or oxygen contents can give very different values."], "caution": "Some of these results are doubtful; see the notes after them.", "substrate": {"formula": "GeO2", "space_group": "P4_2/mnm", "lattice_lengths_A": [4.4, 4.4, 2.875], "face": "(110)", "cells_in_the_ending": 1, "outer_planes_before_relaxing": "O, Ge₂O₂ at 1.2 Å, O at 2.4 Å", "on_the_relaxed_bare_face": "each element's outermost atom lies at a depth of 0.0 Å for O and 1.1 Å for Ge", "hse06_gap_eV": 3.75, "r2scan_rvv10_gap_without_spin_orbit_coupling_eV": 2.51, "spin_orbit_coupling_included": true, "bare_ionisation_energy_eV": 9.32, "bare_electron_affinity_eV": 5.57}, "film": {"formula": "SiC", "space_group": "F-43m", "lattice_lengths_A": [4.35, 4.35, 4.35], "face": "(110)", "cells_in_the_ending": 1, "outer_planes_before_relaxing": "SiC, SiC at 1.5 Å", "on_the_relaxed_bare_face": "each element's outermost atom lies at a depth of 0.0 Å for C and 0.2 Å for Si", "note": "The lattice lengths are the unstrained crystal's, and the bare levels the strained film's.", "hse06_gap_eV": 2.22, "r2scan_rvv10_gap_without_spin_orbit_coupling_eV": 1.68, "spin_orbit_coupling_included": false, "bare_ionisation_energy_eV": 6.72, "bare_electron_affinity_eV": 4.49}, "fit": "4 cells of SiC(110) on 3 of GeO₂(110), with [1-10] along [1-10], in 53.7 Å² and 204 atoms; the film is strained by +1.1% and −0.9% in the plane and +0.3% along its normal", "values": {"valence_offset_eV": 1.95, "conduction_offset_eV": 0.43, "work_of_separation_J_per_m2": 1.05, "shortest_distance_across_A": 1.75, "interface_dipole_eV": -0.65, "alignment": "staggered (type II), with the lower conduction edge in GeO₂ and the higher valence edge in SiC"}, "standard_errors": {}, "definitions": {"valence_offset_eV": "The film's valence edge less the substrate's.", "conduction_offset_eV": "The film's conduction edge less the substrate's.", "work_of_separation_J_per_m2": "The energy to part the interface into two relaxed slabs, with the film still strained.", "shortest_distance_across_A": "The shortest distance between an atom of the substrate and one of the film.", "interface_dipole_eV": "How far joining raises the film's levels against the substrate's, from where a common vacuum level puts them."}, "search": ["the learned potential PET-MAD, with D3's dispersion, relaxed 32 placings, and has a work of separation of 1.10 J/m² for this one", "GeO₂ ends, before relaxing and in one cell of its face, in O, Ge₂O₂ at 1.2 Å, O at 2.4 Å", "SiC ends, before relaxing and in one cell of its face, in SiC, SiC at 1.5 Å"], "other_endings": [], "bonding": "shortest distance across 1.75 Å (Si–O, the film's atom first); contacts within 1.17 times their covalent radii and 0.7 Å of both atoms' shortest: Si–O 3.7 per nm² at 1.75 Å, Si–Ge 1.9 per nm² at 2.51 Å", "structure": {"cell_A": [[0.0, 6.222, 0.0], [-8.626, 0.0, 0.0], [0.0, 0.0, 50.4]], "symbols": "O Ge Ge O O O O Ge Ge O O O O Ge Ge O O O O Ge Ge O O O O Ge Ge O O O O Ge Ge O O O O Ge Ge O O O O Ge Ge O O O O Ge Ge O O O O Ge Ge O O O O Ge Ge O O O O Ge Ge O O O O Ge Ge O O O O Ge Ge O O O O Ge Ge O O O O Ge Ge O O O O Ge Ge O O O O Ge Ge O O O Si C Si C Si C Si C Si C Si C Si C Si C Si C Si C Si C Si C Si C Si C Si C Si C Si C Si C Si C Si C Si C Si C Si C Si C Si C Si C Si C Si C Si C Si C Si C Si C Si C Si C Si C Si C Si C Si C Si C Si C Si C Si C Si C Si C Si C Si C Si C Si C", "substrate_atoms": 108, "positions_from_the_learned_potential_A": [[-5.75, 0.0, 6.79], [-5.75, 3.11, 8.18], [-4.32, 6.22, 7.87], [-4.31, 1.96, 7.89], [-4.31, 4.26, 7.88], [-5.75, 6.22, 9.23], [-5.75, 3.11, 9.97], [-5.75, 6.22, 11.11], [-4.31, 3.11, 11.21], [-4.31, 5.0, 11.16], [-4.31, 1.22, 11.16], [-5.75, 3.11, 12.37], [-5.75, 0.0, 13.06], [-5.75, 3.11, 14.27], [-4.31, 0.0, 14.27], [-4.31, 1.9, 14.27], [-4.31, 4.32, 14.27], [-5.75, 0.0, 15.48], [-5.75, 3.11, 16.17], [-5.75, 0.0, 17.38], [-4.31, 3.11, 17.38], [-4.31, 5.01, 17.38], [-4.31, 1.21, 17.38], [-5.75, 3.11, 18.59], [-5.75, 0.0, 19.28], [-5.75, 3.11, 20.5], [-4.37, 6.22, 20.52], [-4.31, 1.91, 20.54], [-4.31, 4.31, 20.54], [-5.74, 0.0, 21.71], [-5.73, 3.12, 22.58], [-5.8, 0.0, 24.41], [-4.28, 3.11, 23.75], [-4.28, 5.03, 23.89], [-4.28, 1.2, 23.88], [-5.89, 3.11, 25.1], [-2.88, 0.0, 6.79], [-2.88, 3.11, 8.18], [-1.44, 6.22, 7.87], [-1.44, 1.96, 7.89], [-1.44, 4.26, 7.88], [-2.87, 6.22, 9.23], [-2.88, 3.11, 9.97], [-2.88, 6.22, 11.11], [-1.44, 3.11, 11.21], [-1.44, 5.0, 11.16], [-1.44, 1.22, 11.16], [-2.88, 3.11, 12.37], [-2.88, 0.0, 13.06], [-2.88, 3.11, 14.27], [-1.44, 0.0, 14.27], [-1.44, 1.9, 14.27], [-1.44, 4.32, 14.27], [-2.88, 0.0, 15.48], [-2.88, 3.11, 16.17], [-2.88, 0.0, 17.38], [-1.44, 3.11, 17.38], [-1.44, 5.01, 17.38], [-1.44, 1.21, 17.38], [-2.88, 3.11, 18.59], [-2.88, 0.0, 19.28], [-2.88, 3.11, 20.48], [-1.44, 0.0, 20.41], [-1.45, 1.9, 20.52], [-1.45, 4.32, 20.52], [-2.88, 0.0, 21.69], [-2.88, 3.12, 22.5], [-2.91, 0.0, 23.47], [-1.37, 3.11, 23.63], [-1.44, 5.07, 23.74], [-1.44, 1.16, 23.74], [-2.7, 3.11, 24.91], [-0.0, 0.0, 6.79], [-0.0, 3.11, 8.18], [-7.19, 6.22, 7.87], [-7.19, 1.96, 7.89], [-7.19, 4.26, 7.88], [-8.63, 6.22, 9.23], [-0.0, 3.11, 9.97], [-0.0, 6.22, 11.11], [-7.19, 3.11, 11.21], [-7.19, 5.0, 11.16], [-7.19, 1.22, 11.16], [0.0, 3.11, 12.37], [0.0, 0.0, 13.06], [0.0, 3.11, 14.27], [-7.19, 0.0, 14.27], [-7.19, 1.9, 14.27], [-7.19, 4.32, 14.27], [0.0, 0.0, 15.48], [0.0, 3.11, 16.17], [0.0, 0.0, 17.38], [-7.19, 3.11, 17.38], [-7.19, 5.01, 17.38], [-7.19, 1.21, 17.38], [0.0, 3.11, 18.59], [0.0, 0.0, 19.28], [-8.62, 3.11, 20.47], [-7.12, 0.0, 20.52], [-7.18, 1.91, 20.53], [-7.18, 4.31, 20.53], [-0.02, 6.22, 21.67], [-8.62, 3.12, 22.38], [-8.6, 0.0, 23.44], [-7.24, 3.11, 23.69], [-7.23, 5.04, 23.75], [-7.23, 1.19, 23.75], [-0.03, 3.11, 24.82], [-0.53, 4.67, 43.38], [-1.34, 3.11, 43.61], [-2.46, 3.11, 42.13], [-7.83, 4.67, 42.1], [-0.31, 4.67, 40.52], [-1.39, 3.11, 40.55], [-2.46, 3.12, 39.01], [-7.85, 4.67, 39.0], [-0.31, 4.67, 37.47], [-1.38, 3.12, 37.46], [-2.47, 3.12, 35.92], [-7.85, 4.67, 35.92], [-0.31, 4.67, 34.38], [-1.38, 3.12, 34.38], [-2.47, 3.12, 32.84], [-7.85, 4.67, 32.84], [-0.31, 4.66, 31.29], [-1.39, 3.12, 31.28], [-2.45, 3.12, 29.71], [-7.87, 4.66, 29.76], [-0.29, 4.66, 28.13], [-1.38, 3.12, 28.08], [-2.73, 3.12, 26.63], [-7.65, 4.67, 26.82], [-4.85, 4.67, 43.38], [-5.65, 3.11, 43.61], [-6.78, 3.11, 42.13], [-3.51, 4.67, 42.1], [-4.62, 4.67, 40.52], [-5.7, 3.11, 40.55], [-6.78, 3.12, 39.01], [-3.54, 4.67, 39.0], [-4.62, 4.67, 37.47], [-5.7, 3.12, 37.46], [-6.78, 3.12, 35.92], [-3.54, 4.67, 35.92], [-4.62, 4.67, 34.38], [-5.7, 3.12, 34.38], [-6.78, 3.12, 32.84], [-3.54, 4.67, 32.84], [-4.62, 4.67, 31.3], [-5.7, 3.12, 31.29], [-6.79, 3.12, 29.74], [-3.53, 4.67, 29.79], [-4.64, 4.67, 28.26], [-5.68, 3.12, 28.22], [-6.73, 3.12, 26.62], [-3.55, 4.69, 26.84], [-0.53, 1.56, 43.38], [-1.34, 0.0, 43.61], [-2.46, 0.0, 42.13], [-7.83, 1.56, 42.1], [-0.31, 1.56, 40.52], [-1.39, 0.0, 40.55], [-2.46, 0.0, 39.01], [-7.85, 1.56, 39.0], [-0.31, 1.56, 37.47], [-1.38, 0.0, 37.46], [-2.47, 0.0, 35.92], [-7.85, 1.56, 35.92], [-0.31, 1.56, 34.38], [-1.38, 0.0, 34.38], [-2.47, 0.0, 32.84], [-7.85, 1.56, 32.84], [-0.31, 1.57, 31.29], [-1.37, 0.0, 31.31], [-2.45, 0.0, 29.78], [-7.87, 1.57, 29.76], [-0.29, 1.57, 28.13], [-1.34, 0.0, 28.2], [-2.73, 0.01, 26.99], [-7.65, 1.56, 26.82], [-4.85, 1.56, 43.38], [-5.65, 0.0, 43.61], [-6.78, 0.0, 42.13], [-3.51, 1.56, 42.1], [-4.62, 1.56, 40.52], [-5.7, 0.0, 40.55], [-6.78, 0.0, 39.01], [-3.54, 1.56, 39.0], [-4.62, 1.56, 37.47], [-5.7, 0.0, 37.46], [-6.78, 0.0, 35.92], [-3.54, 1.56, 35.92], [-4.62, 1.56, 34.38], [-5.7, 0.0, 34.38], [-6.78, 0.0, 32.84], [-3.54, 1.56, 32.84], [-4.62, 1.56, 31.3], [-5.7, 0.0, 31.3], [-6.81, 0.0, 29.77], [-3.53, 1.56, 29.79], [-4.64, 1.56, 28.26], [-5.67, 0.01, 28.28], [-6.72, 0.01, 26.71], [-3.55, 1.54, 26.84]], "relaxed_positions_A": [[-5.75, 0.0, 6.79], [-5.75, 3.11, 8.18], [-4.32, 6.22, 7.87], [-4.31, 1.96, 7.89], [-4.31, 4.26, 7.88], [-5.75, 6.22, 9.23], [-5.75, 3.11, 9.97], [-5.75, 6.22, 11.11], [-4.31, 3.11, 11.21], [-4.31, 5.0, 11.16], [-4.31, 1.22, 11.16], [-5.75, 3.11, 12.37], [-5.75, 0.0, 13.06], [-5.75, 3.11, 14.27], [-4.31, 0.0, 14.27], [-4.31, 1.9, 14.27], [-4.31, 4.32, 14.27], [-5.75, 0.0, 15.48], [-5.75, 3.11, 16.17], [-5.75, 0.0, 17.38], [-4.31, 3.11, 17.38], [-4.31, 5.01, 17.38], [-4.31, 1.21, 17.38], [-5.75, 3.11, 18.59], [-5.75, 0.0, 19.28], [-5.76, 3.11, 20.54], [-4.37, 6.22, 20.52], [-4.32, 1.91, 20.53], [-4.32, 4.31, 20.53], [-5.74, -0.0, 21.7], [-5.73, 3.11, 22.55], [-5.78, 0.0, 24.4], [-4.28, 3.11, 23.76], [-4.28, 5.02, 23.83], [-4.28, 1.2, 23.83], [-5.87, 3.11, 25.05], [-2.88, 0.0, 6.79], [-2.88, 3.11, 8.18], [-1.44, 6.22, 7.87], [-1.44, 1.96, 7.89], [-1.44, 4.26, 7.88], [-2.87, 6.22, 9.23], [-2.88, 3.11, 9.97], [-2.88, 6.22, 11.11], [-1.44, 3.11, 11.21], [-1.44, 5.0, 11.16], [-1.44, 1.22, 11.16], [-2.88, 3.11, 12.37], [-2.88, 0.0, 13.06], [-2.88, 3.11, 14.27], [-1.44, 0.0, 14.27], [-1.44, 1.9, 14.27], [-1.44, 4.32, 14.27], [-2.88, 0.0, 15.48], [-2.88, 3.11, 16.17], [-2.88, 0.0, 17.38], [-1.44, 3.11, 17.38], [-1.44, 5.01, 17.38], [-1.44, 1.21, 17.38], [-2.88, 3.11, 18.59], [-2.88, 0.0, 19.28], [-2.89, 3.11, 20.51], [-1.44, 0.0, 20.42], [-1.46, 1.9, 20.51], [-1.46, 4.32, 20.51], [-2.88, -0.0, 21.68], [-2.87, 3.11, 22.48], [-2.91, -0.0, 23.47], [-1.38, 3.11, 23.64], [-1.44, 5.06, 23.72], [-1.44, 1.16, 23.72], [-2.71, 3.11, 24.9], [-0.0, 0.0, 6.79], [-0.0, 3.11, 8.18], [-7.19, 6.22, 7.87], [-7.19, 1.96, 7.89], [-7.19, 4.26, 7.88], [-8.63, 6.22, 9.23], [-0.0, 3.11, 9.97], [-0.0, 6.22, 11.11], [-7.19, 3.11, 11.21], [-7.19, 5.0, 11.16], [-7.19, 1.22, 11.16], [0.0, 3.11, 12.37], [0.0, 0.0, 13.06], [0.0, 3.11, 14.27], [-7.19, 0.0, 14.27], [-7.19, 1.9, 14.27], [-7.19, 4.32, 14.27], [0.0, 0.0, 15.48], [0.0, 3.11, 16.17], [0.0, 0.0, 17.38], [-7.19, 3.11, 17.38], [-7.19, 5.01, 17.38], [-7.19, 1.21, 17.38], [0.0, 3.11, 18.59], [0.0, 0.0, 19.28], [-8.63, 3.11, 20.49], [-7.13, 0.0, 20.53], [-7.19, 1.91, 20.52], [-7.19, 4.32, 20.52], [-0.02, 6.22, 21.67], [-8.63, 3.11, 22.36], [-8.59, 0.0, 23.45], [-7.24, 3.11, 23.67], [-7.22, 5.03, 23.72], [-7.22, 1.19, 23.72], [-0.03, 3.11, 24.79], [-0.49, 4.67, 43.39], [-1.3, 3.11, 43.62], [-2.42, 3.11, 42.14], [-7.78, 4.67, 42.11], [-0.27, 4.67, 40.54], [-1.34, 3.11, 40.56], [-2.42, 3.11, 39.02], [-7.81, 4.67, 39.01], [-0.27, 4.67, 37.48], [-1.34, 3.11, 37.48], [-2.42, 3.11, 35.94], [-7.81, 4.67, 35.93], [-0.27, 4.67, 34.39], [-1.34, 3.11, 34.39], [-2.42, 3.11, 32.85], [-7.81, 4.67, 32.85], [-0.26, 4.66, 31.3], [-1.34, 3.11, 31.28], [-2.41, 3.11, 29.71], [-7.83, 4.66, 29.77], [-0.23, 4.65, 28.15], [-1.33, 3.11, 28.08], [-2.67, 3.11, 26.65], [-7.62, 4.67, 26.79], [-4.8, 4.67, 43.39], [-5.61, 3.11, 43.62], [-6.73, 3.11, 42.14], [-3.47, 4.67, 42.11], [-4.58, 4.67, 40.54], [-5.66, 3.11, 40.56], [-6.73, 3.11, 39.02], [-3.49, 4.67, 39.01], [-4.58, 4.67, 37.48], [-5.65, 3.11, 37.48], [-6.74, 3.11, 35.94], [-3.5, 4.67, 35.93], [-4.58, 4.67, 34.39], [-5.65, 3.11, 34.39], [-6.74, 3.11, 32.85], [-3.5, 4.67, 32.85], [-4.58, 4.67, 31.32], [-5.65, 3.11, 31.3], [-6.75, 3.11, 29.75], [-3.49, 4.67, 29.79], [-4.6, 4.67, 28.24], [-5.64, 3.11, 28.21], [-6.7, 3.11, 26.59], [-3.5, 4.7, 26.81], [-0.49, 1.56, 43.39], [-1.3, -0.0, 43.62], [-2.42, -0.0, 42.14], [-7.78, 1.56, 42.11], [-0.27, 1.56, 40.54], [-1.34, 0.0, 40.56], [-2.42, 0.0, 39.02], [-7.81, 1.56, 39.01], [-0.27, 1.56, 37.48], [-1.34, 0.0, 37.48], [-2.42, 0.0, 35.94], [-7.81, 1.56, 35.93], [-0.27, 1.56, 34.39], [-1.34, 0.0, 34.39], [-2.42, 0.0, 32.85], [-7.81, 1.56, 32.85], [-0.26, 1.56, 31.3], [-1.33, 0.0, 31.31], [-2.41, 0.0, 29.78], [-7.83, 1.56, 29.76], [-0.23, 1.57, 28.15], [-1.27, 0.0, 28.19], [-2.65, 0.0, 26.99], [-7.62, 1.55, 26.79], [-4.8, 1.56, 43.39], [-5.61, -0.0, 43.62], [-6.73, -0.0, 42.14], [-3.47, 1.56, 42.11], [-4.58, 1.56, 40.54], [-5.66, 0.0, 40.56], [-6.73, 0.0, 39.02], [-3.49, 1.56, 39.01], [-4.58, 1.56, 37.48], [-5.65, 0.0, 37.48], [-6.74, 0.0, 35.94], [-3.5, 1.56, 35.93], [-4.58, 1.56, 34.39], [-5.65, 0.0, 34.39], [-6.74, 0.0, 32.85], [-3.5, 1.56, 32.85], [-4.58, 1.56, 31.32], [-5.66, 0.0, 31.3], [-6.76, 0.0, 29.77], [-3.49, 1.56, 29.79], [-4.59, 1.55, 28.24], [-5.63, 0.0, 28.27], [-6.69, 0.0, 26.74], [-3.5, 1.52, 26.81]], "largest_force_eV_per_A": 0.178}, "notes_on_the_results": {"warnings": ["The joined cell has next to no gap in r²SCAN, so the offsets depend on how the states there are filled."]}, "run_times": ["structure search with the learned potential PET-MAD and D3 (204 atoms): 904 s on 16 vCPUs (AMD EPYC).", "r²SCAN+rVV10 potentials and edges of a bulk crystal in our DFT code, 2 runs (2 to 6 atoms): 4 to 6 s each on 16 vCPUs (AMD EPYC, Intel Xeon).", "HSE06 band edges of a bulk crystal in our DFT code, 2 runs (2 to 6 atoms): 5 to 8 s each on 16 vCPUs (AMD EPYC, Intel Xeon).", "r²SCAN+rVV10 relaxation of a slab in our DFT code, 3 runs (96 to 204 atoms): 61 to 1,267 s each on 16 vCPUs (AMD EPYC, Intel Xeon).", "r²SCAN+rVV10 single point of a slab in our DFT code, 3 runs (96 to 204 atoms): 105 to 347 s each on 16 vCPUs (AMD EPYC)."]}